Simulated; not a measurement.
{"formula": "Pt6Cu5Si", "space_group": "Immm", "property": "plasma frequency and Fermi velocity", "method": {"name": "r²SCAN", "program": "The DFT code and BoltzTraP2 26.3.1", "known_error": "In our tests on 28 metals, its plasma frequencies missed the measured ones by 13% in the median and were mostly too high, most of all in the magnets Fe and FeSn, at 1.7 and 2.6 times the measured."}, "notes": ["BoltzTraP2 interpolated the bands from 4163 irreducible k-points. The sums over the Fermi surface are at 300 K, without spin–orbit coupling. The plasma frequency is Drude's, unscreened. All electrons are taken to have one mean free path λ, which isn't calculated. Correlations that make electrons heavier are left out."], "caution": "The crystal's structure or ground state is in some doubt; see the notes after the results.", "structure": {"cell": {"a": 4.005, "b": 6.815, "c": 11.821}, "sites": [["Pt", "4g", 0, 0.2776, 0], ["Pt", "8l", 0, 0.2349, 0.3367], ["Cu", "2b", 0, 0.5, 0.5], ["Cu", "4i", 0, 0, 0.1572], ["Cu", "4j", 0.5, 0, 0.3156], ["Si", "2c", 0.5, 0.5, 0]], "relaxed_in": "r²SCAN", "starting_structure": "a guess, made by putting other elements into another crystal's structure, and relaxing or resizing it with learned potentials"}, "values": {"plasma_frequency_eV": 5.79, "rms_fermi_velocity_1e5_m_per_s": 6.95, "resistivity_times_mean_free_path_1e-16_ohm_m2": 10.8, "lowest_plasma_frequency_eV": 5.31, "highest_plasma_frequency_eV": 6.41, "resistivity_times_mean_free_path_along_best_axis_1e-16_ohm_m2": 9.08, "resistivity_times_mean_free_path_along_worst_axis_1e-16_ohm_m2": 12.3}, "ground_state": {"method": "r²SCAN", "program": "dft", "energy_above_hull_meV_per_atom": 0, "magnetic_order": "none"}, "notes_on_the_results": {"notes": ["The plasma frequency is 6.41 eV along b, 5.57 along a and 5.31 along c, with a root mean square of 5.79. On their own k-mesh, these sums have 0.36 states per eV and atom at the Fermi level.", "The resistivity times λ is 9.08 × 10⁻¹⁶ Ω m² along b, 11.4 along a and 12.3 along c, with a harmonic mean of 10.8.", "The remaining notes are on the crystal's structure and ground state.", "Learned potentials relaxed some other structures of this formula and put them higher, and DFT didn't calculate them, so one may still be lower."]}, "run_times": {"this_property": ["r²SCAN single point with band energies, 14 runs (12 atoms, 300 k-points): from 7 s (bands at 93 k-points) to 82 s (bands at 833 k-points) on 16 vCPUs, summing to 6.6 min.", "BoltzTraP2, band interpolation and Boltzmann transport, 4 runs (12 atoms, 7 bands): from 15 s (93 irreducible k-points) to 28 s (1,513 irreducible k-points) on 4 vCPUs (AMD EPYC), summing to 81 s.", "BoltzTraP2, band interpolation and Boltzmann transport (12 atoms, 7 bands, 4,163 irreducible k-points): 55 s on 32 vCPUs (AMD EPYC).", "Together these used 2.3 vCPU-hours."]}}